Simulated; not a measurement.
{"material": "R3m GeTe(11-20) on Ia-3 Y₂O₃(110)", "family": "junctions of semiconductors and insulators", "design": {"substrate": "Y2O3", "film": "GeTe", "fit": 1}, "method": "One abrupt interface between two stoichiometric slabs in vacuum, at 0 K, with the film strained to the substrate. Indices are on the axes of each space group's standard setting. Each crystal was relaxed beforehand in r²SCAN+rVV10 in VASP. The learned potential PET-MAD ranked its faces and endings, and with D3 chose the arrangement, and but for magnetic metals and some other magnets set the film's thinning and inner displacements and each slab's far face, which DFT holds as they are. r²SCAN+rVV10 in our DFT code (PAW, 480 eV, dipole correction) relaxed up to 6 Å on each side of the interface, and the same atoms of each slab alone, for up to three pairs of endings. The values are those of the pair with the highest work of separation less the cost of its two cuts, which is the potential's less what the bare slabs gain in DFT. Band edges are those of the unstrained bulk crystals in HSE06, plus any spin–orbit shift, lined up by the atoms' potentials in each slab's middle, and followed to the interface along any field there. The spin–orbit shifts of GeTe are HSE06's own, on that build. They're how far the whole zone's edges move, against the mean potential, when the coupling is turned on. The spin–orbit shifts of Y₂O₃ are from r²SCAN in VASP.", "check_against_measurements": {"summary": "The valence offsets were compared with published measurements on 103 pairs, whatever face was measured, and the conduction offsets on 40, many of them derived from measured gaps. They were 0.91 and 0.93 eV off (root mean square). Half of the valence offsets were within 0.38 eV, but 19 missed by over 1 eV, and the worst by 3.9 eV. Sorted afterwards, those with a face that is said to be made neutral by a partly filled plane, or with a warning of a field, did no better than predicting no change, and those with a gap of over 6 eV were about 1.2 eV off. The work and the dipole are unchecked. About a fifth of the library was added after this comparison: most of its magnets, ordered alloys and semimetals, every crystal of over 24 atoms, and those with Pr, Nd or a noble gas.", "properties": {"valence offset": {"bar": "missed, with a mean error in a change of 0.92 eV, against a bar of 0.35 and 1.76 for predicting no change", "least_change_taken_as_resolved": "0.95 eV"}, "conduction offset": {"bar": "missed, with a mean error in a change of 0.70 eV, against a bar of 0.35 and 1.42 for predicting no change", "least_change_taken_as_resolved": "0.95 eV"}}}, "known_limit": "Our DFT code often warns that a k-mesh, which is shifted off Γ, lacks the crystal's symmetry. For 107 bulk crystals with that warning, the HSE06 gaps were within 0.1 eV of VASP's. Its effect on the slabs is untested.", "warnings": ["Only those faces of Y₂O₃ that have small cells were tried, so it may have one of lower energy.", "Nothing tests how far the two crystals would react in time, or whether this interface could be grown. Other faces, endings or oxygen contents can give very different values."], "caution": "Some of these results are doubtful; see the notes after them.", "substrate": {"formula": "Y2O3", "space_group": "Ia-3", "lattice_lengths_A": [10.585, 10.585, 10.585], "face": "(110)", "cells_in_the_ending": 1, "outer_planes_before_relaxing": "YO₃, Y₃O₂ at 0.4 Å, O at 0.6 Å, Y₃O₃ at 2.1 Å", "on_the_relaxed_bare_face": "each element's outermost atom lies at a depth of 0.0 Å for O and 0.2 Å for Y", "hse06_gap_eV": 5.68, "r2scan_rvv10_gap_without_spin_orbit_coupling_eV": 4.61, "spin_orbit_coupling_included": true, "bare_ionisation_energy_eV": 6.1, "bare_electron_affinity_eV": 0.42}, "film": {"formula": "GeTe", "space_group": "R3m", "lattice_lengths_A": [4.177, 4.177, 10.751], "face": "(11-20)", "cells_in_the_ending": 1, "outer_planes_before_relaxing": "GeTe, GeTe at 2.1 Å", "on_the_relaxed_bare_face": "each element's outermost atom lies at a depth of 0.0 Å for Te and 0.2 Å for Ge", "note": "The lattice lengths are the unstrained crystal's, and the bare levels the strained film's.", "hse06_gap_eV": 0.6, "r2scan_rvv10_gap_without_spin_orbit_coupling_eV": 0.55, "spin_orbit_coupling_included": true, "bare_ionisation_energy_eV": 4.67, "bare_electron_affinity_eV": 4.07}, "fit": "6 cells of GeTe(11-20) on 2 of Y₂O₃(110), with [0001] along [001], in 158.5 Å² and 332 atoms; the film is strained by +3.5% and −1.5% in the plane and −0.2% along its normal", "values": {"valence_offset_eV": 3.39, "conduction_offset_eV": -1.69, "work_of_separation_J_per_m2": 0.79, "shortest_distance_across_A": 1.84, "interface_dipole_eV": 1.96, "alignment": "straddling (type I), with the lower conduction edge in GeTe and the higher valence edge in GeTe"}, "standard_errors": {}, "definitions": {"valence_offset_eV": "The film's valence edge less the substrate's.", "conduction_offset_eV": "The film's conduction edge less the substrate's.", "work_of_separation_J_per_m2": "The energy to part the interface into two relaxed slabs, with the film still strained.", "shortest_distance_across_A": "The shortest distance between an atom of the substrate and one of the film.", "interface_dipole_eV": "How far joining raises the film's levels against the substrate's, from where a common vacuum level puts them."}, "search": ["the learned potential PET-MAD, with D3's dispersion, relaxed 64 placings of 2 pairs of endings, and has a work of separation of 0.86 J/m² for this one", "Y₂O₃ ends, before relaxing and in one cell of its face, in YO₃, Y₃O₂ at 0.4 Å, O at 0.6 Å, Y₃O₃ at 2.1 Å", "GeTe ends, before relaxing and in one cell of its face, in GeTe, GeTe at 2.1 Å"], "other_endings": ["in the same DFT with Y₂O₃ ending in Y₃O₃, YO₃ at 0.4 Å, YO₃ at 1.9 Å, Y₃O₂ at 2.2 Å, which ranks 0.04 J/m² behind: valence offset +3.47 eV, conduction offset −1.61 eV, dipole +2.21 eV and work of separation 0.76 J/m², with a bare ionisation energy of 5.92 eV for Y₂O₃ and Ge–O nearest across (its joined cell's furthest atom, of Ge, moved 1.54 Å; less sure, for a rearranged joined cell and the start of a reaction or of mixing)"], "bonding": "shortest distance across 1.84 Å (Ge–O, the film's atom first); contacts within 1.17 times their covalent radii and 0.7 Å of both atoms' shortest: Ge–O 2.5 per nm² at 1.84–1.93 Å, Ge–Y 1.9 per nm² at 3.12–3.54 Å, Te–Y 5.0 per nm² at 3.12–3.65 Å", "structure": {"cell_A": [[6.111, 8.643, 0.0], [-12.223, 8.643, 0.0], [0.0, 0.0, 53.76]], "symbols": "Y O O O Y Y O O O Y O Y O O Y Y O O Y O Y O O O Y Y O O O Y O Y O O Y Y O O Y O Y O O O Y Y O O O Y O Y O O Y Y O O Y O Y O O O Y Y O O O Y O Y O O Y Y O O Y O Y O O O Y Y O O O Y O Y O O Y Y O O Y O Y O O O Y Y O O O Y O Y O O Y Y O O Y O Y O O O Y Y O O O Y O Y O O Y Y O O Y O Y O O O Y Y O O O Y O Y O O Y Y O O Y O Y O O O Y Y O O O Y O Y O O Y Y O O Y O Y O O O Y Y O O O Y O Y O O Y Y O O Y O Ge Te Ge Te Ge Te Ge Te Ge Te Ge Te Ge Te Ge Te Ge Te Ge Te Ge Te Ge Te Ge Te Ge Te Ge Te Ge Te Ge Te Ge Te Ge Te Ge Te Ge Te Ge Te Ge Te Ge Te Ge Te Ge Te Ge Te Ge Te Ge Te Ge Te Ge Te Ge Te Ge Te Ge Te Ge Te Ge Te Ge Te Ge Te Ge Te Ge Te Ge Te Ge Te Ge Te Ge Te Ge Te Ge Te Ge Te Ge Te Ge Te Ge Te Ge Te Ge Te Ge Te Ge Te Ge Te Ge Te Ge Te Ge Te Ge Te Ge Te Ge Te Ge Te Ge Te Ge Te Ge Te Ge Te", "substrate_atoms": 200, "positions_from_the_learned_potential_A": [[1.74, 5.12, 6.64], [5.42, 8.01, 6.61], [-7.07, 9.47, 6.6], [-8.3, 13.78, 6.68], [-7.84, 11.57, 6.84], [-1.75, 7.26, 6.86], [-5.73, 11.91, 6.99], [2.05, 3.07, 6.93], [-0.43, 5.52, 6.81], [-4.92, 9.83, 7.02], [-0.76, 8.55, 8.22], [4.39, 6.61, 8.22], [2.04, 6.4, 8.35], [-0.49, 2.27, 8.51], [-1.5, 4.28, 8.47], [-7.67, 8.62, 8.54], [-5.62, 14.97, 8.63], [-8.2, 10.82, 8.87], [-10.54, 10.66, 8.82], [-5.43, 8.74, 8.88], [-1.33, 7.4, 10.24], [-5.63, 11.89, 10.29], [-8.16, 14.25, 10.27], [-0.47, 5.26, 10.37], [1.73, 5.68, 10.47], [-4.4, 10.01, 10.45], [2.05, 3.47, 10.54], [0.84, 7.84, 10.61], [-11.37, 9.43, 10.62], [-7.83, 12.04, 10.69], [3.92, 8.64, 12.0], [-4.78, 13.1, 12.07], [-2.33, 6.71, 12.08], [-8.44, 10.48, 12.24], [-7.64, 15.12, 12.32], [1.53, 2.16, 12.32], [-0.73, 2.48, 12.4], [2.33, 6.25, 12.56], [1.73, 8.5, 12.56], [-6.97, 12.97, 12.64], [-4.38, 9.58, 13.95], [2.19, 3.52, 14.03], [-0.86, 5.12, 14.03], [-11.23, 9.5, 14.11], [-1.73, 7.28, 14.19], [-7.84, 11.6, 14.19], [0.47, 7.7, 14.27], [5.12, 7.38, 14.34], [-6.58, 9.72, 14.35], [1.33, 5.54, 14.43], [-6.84, 12.87, 15.74], [1.33, 2.3, 15.82], [-4.05, 10.76, 15.82], [2.58, 6.62, 15.98], [-7.64, 8.64, 16.06], [-1.53, 4.32, 16.06], [-8.69, 10.66, 16.14], [-2.06, 6.52, 16.3], [-7.44, 14.98, 16.3], [0.73, 4.41, 16.38], [-7.44, 11.74, 17.69], [0.47, 7.56, 17.77], [-11.23, 9.91, 17.78], [-6.58, 9.58, 17.85], [-4.38, 10.0, 17.93], [1.73, 5.68, 17.93], [5.12, 7.79, 18.01], [-5.25, 12.16, 18.09], [-8.31, 13.77, 18.1], [-1.73, 7.7, 18.18], [0.84, 4.31, 19.5], [-7.85, 8.78, 19.55], [-8.46, 11.05, 19.56], [-5.39, 14.81, 19.74], [-10.69, 10.78, 19.81], [-7.63, 15.12, 19.78], [2.33, 6.8, 19.86], [-3.78, 10.57, 20.03], [-1.32, 4.17, 20.02], [-10.05, 8.64, 20.09], [1.73, 5.29, 21.44], [5.18, 7.82, 21.53], [-7.03, 9.49, 21.5], [-8.2, 13.8, 21.54], [-7.82, 11.6, 21.63], [-1.73, 7.28, 21.64], [-5.64, 12.04, 21.76], [2.11, 3.05, 21.89], [-0.5, 5.37, 21.88], [-4.75, 9.88, 21.98], [-0.87, 8.55, 23.47], [4.33, 6.56, 23.21], [2.06, 6.7, 23.02], [-0.38, 2.35, 23.47], [-4.58, 13.0, 23.44], [-7.63, 8.55, 23.44], [-5.8, 14.78, 23.48], [-8.05, 10.88, 23.92], [-10.46, 10.65, 23.76], [-5.48, 8.7, 23.65], [-1.32, 13.77, 6.64], [-3.74, 8.01, 6.61], [2.1, 9.47, 6.6], [-5.24, 5.14, 6.68], [1.32, 11.57, 6.84], [-4.81, 15.91, 6.86], [-2.68, 3.27, 6.99], [-1.01, 11.71, 6.93], [-3.49, 14.17, 6.81], [4.25, 9.83, 7.02], [-9.92, 8.55, 8.22], [-4.77, 6.61, 8.22], [-7.13, 6.4, 8.35], [-3.55, 10.91, 8.51], [-4.55, 12.93, 8.47], [1.5, 8.62, 8.54], [-2.56, 6.33, 8.63], [0.96, 10.82, 8.87], [-1.37, 10.66, 8.82], [3.74, 8.74, 8.88], [-4.38, 16.05, 10.24], [-2.57, 3.25, 10.29], [-5.1, 5.61, 10.27], [-3.53, 13.9, 10.37], [-7.44, 5.68, 10.47], [-1.35, 1.37, 10.45], [-1.0, 12.11, 10.54], [-8.33, 7.84, 10.61], [-2.21, 9.43, 10.62], [-4.77, 3.39, 10.69], [-5.25, 8.64, 12.0], [-1.73, 4.46, 12.07], [-5.38, 15.36, 12.08], [0.73, 10.48, 12.24], [-4.58, 6.48, 12.32], [-1.53, 10.8, 12.32], [-3.78, 11.13, 12.4], [-6.84, 6.25, 12.56], [-7.44, 8.5, 12.56], [-3.92, 4.33, 12.64], [-1.33, 0.94, 13.95], [-0.86, 12.16, 14.03], [-3.92, 13.77, 14.03], [-2.06, 9.5, 14.11], [-4.78, 15.92, 14.19], [1.33, 11.6, 14.19], [-8.69, 7.7, 14.27], [-4.05, 7.38, 14.34], [2.58, 9.72, 14.35], [-7.84, 5.54, 14.43], [-3.78, 4.23, 15.74], [-1.73, 10.94, 15.82], [-0.99, 2.12, 15.82], [-6.58, 6.62, 15.98], [1.53, 8.64, 16.06], [-4.58, 12.96, 16.06], [0.47, 10.66, 16.14], [-5.12, 15.17, 16.3], [-4.38, 6.34, 16.3], [-2.33, 13.05, 16.38], [-4.38, 3.1, 17.69], [-8.69, 7.56, 17.77], [-2.06, 9.91, 17.78], [2.58, 9.58, 17.85], [-1.33, 1.36, 17.93], [-7.44, 5.68, 17.93], [-4.05, 7.79, 18.01], [-2.19, 3.52, 18.09], [-5.25, 5.13, 18.1], [-4.78, 16.35, 18.18], [-2.2, 12.97, 19.49], [1.36, 8.79, 19.57], [0.74, 11.04, 19.58], [-2.31, 6.17, 19.74], [-1.53, 10.82, 19.79], [-4.6, 6.49, 19.81], [-6.83, 6.81, 19.89], [-0.73, 1.93, 20.06], [-4.38, 12.83, 20.03], [-0.83, 8.66, 20.19], [-7.43, 5.29, 21.47], [-3.88, 7.8, 21.55], [2.26, 9.49, 21.56], [-5.08, 5.2, 21.61], [1.33, 11.64, 21.71], [-4.81, 15.94, 21.76], [-2.53, 3.4, 21.85], [-0.99, 11.71, 21.83], [-3.53, 14.07, 21.86], [-1.65, 1.24, 21.95], [-9.87, 8.78, 22.99], [-4.82, 6.72, 23.33], [-7.05, 6.47, 23.25], [-3.43, 11.07, 23.3], [-1.45, 4.27, 23.49], [1.55, 8.73, 23.52], [-2.49, 6.36, 23.65], [0.85, 10.82, 23.68], [-1.34, 10.76, 23.75], [3.89, 8.74, 23.87], [-0.75, 8.59, 46.93], [2.65, 8.59, 47.16], [2.46, 10.67, 45.3], [-0.44, 10.78, 45.12], [-0.76, 8.4, 42.81], [2.62, 8.56, 42.89], [2.41, 10.45, 40.83], [-0.44, 10.73, 40.84], [-0.65, 8.29, 38.75], [2.62, 8.57, 38.75], [2.41, 10.45, 36.67], [-0.44, 10.73, 36.67], [-0.65, 8.29, 34.58], [2.62, 8.57, 34.58], [2.41, 10.45, 32.5], [-0.44, 10.73, 32.5], [-0.74, 8.38, 30.53], [2.62, 8.54, 30.4], [2.36, 10.71, 28.34], [-0.48, 10.89, 28.27], [-1.36, 7.29, 24.85], [2.21, 8.61, 26.56], [-6.86, 12.91, 46.93], [-3.46, 12.91, 47.16], [-3.65, 14.99, 45.3], [-6.55, 15.1, 45.12], [-6.87, 12.72, 42.81], [-3.49, 12.88, 42.89], [-3.7, 14.78, 40.83], [-6.55, 15.05, 40.84], [-6.76, 12.61, 38.75], [-3.5, 12.89, 38.75], [-3.7, 14.78, 36.67], [-6.55, 15.05, 36.67], [-6.76, 12.61, 34.58], [-3.5, 12.89, 34.58], [-3.7, 14.78, 32.5], [-6.55, 15.05, 32.5], [-6.86, 12.97, 30.3], [-3.5, 12.87, 30.43], [-3.81, 14.93, 28.33], [-6.59, 15.05, 28.27], [-7.19, 11.96, 25.16], [-3.42, 12.94, 26.38], [-0.75, 4.27, 46.93], [2.65, 4.27, 47.16], [2.46, 6.34, 45.3], [-0.44, 6.46, 45.12], [-0.76, 4.07, 42.81], [2.62, 4.24, 42.89], [2.41, 6.13, 40.83], [-0.44, 6.41, 40.84], [-0.65, 3.97, 38.75], [2.62, 4.25, 38.75], [2.41, 6.13, 36.67], [-0.44, 6.41, 36.67], [-0.65, 3.97, 34.58], [2.62, 4.25, 34.58], [2.41, 6.13, 32.5], [-0.44, 6.41, 32.5], [-0.68, 4.12, 30.39], [2.61, 4.25, 30.45], [2.45, 6.21, 28.21], [-0.39, 6.3, 28.36], [-0.69, 4.27, 26.58], [2.74, 4.53, 25.76], [-6.86, 8.59, 46.93], [-3.46, 8.59, 47.16], [-3.65, 10.67, 45.3], [-6.55, 10.78, 45.12], [-6.87, 8.4, 42.81], [-3.49, 8.56, 42.89], [-3.7, 10.45, 40.83], [-6.55, 10.73, 40.84], [-6.76, 8.29, 38.75], [-3.5, 8.57, 38.75], [-3.7, 10.45, 36.67], [-6.55, 10.73, 36.67], [-6.76, 8.29, 34.58], [-3.5, 8.57, 34.58], [-3.7, 10.45, 32.5], [-6.55, 10.73, 32.5], [-6.79, 8.47, 30.58], [-3.5, 8.52, 30.43], [-3.7, 10.55, 28.09], [-6.61, 10.72, 27.87], [-6.99, 8.43, 26.46], [-3.47, 8.55, 26.13], [5.37, 8.59, 46.93], [-9.57, 8.59, 47.16], [-9.76, 10.67, 45.3], [-0.44, 2.14, 45.12], [5.35, 8.4, 42.81], [-9.6, 8.56, 42.89], [-9.81, 10.45, 40.83], [-0.44, 2.08, 40.84], [5.46, 8.29, 38.75], [-9.61, 8.57, 38.75], [-9.81, 10.45, 36.67], [-0.44, 2.08, 36.67], [5.46, 8.29, 34.58], [-9.61, 8.57, 34.58], [-9.81, 10.45, 32.5], [-0.44, 2.08, 32.5], [5.42, 8.31, 30.34], [-9.59, 8.62, 30.39], [-9.81, 10.5, 28.26], [-0.48, 2.18, 28.34], [4.63, 9.1, 25.54], [-9.79, 8.53, 26.36], [-0.75, 12.91, 46.93], [-3.46, 4.27, 47.16], [-3.65, 6.34, 45.3], [-6.55, 6.46, 45.12], [-0.76, 12.72, 42.81], [-3.49, 4.24, 42.89], [-3.7, 6.13, 40.83], [-6.55, 6.41, 40.84], [-0.65, 12.61, 38.75], [-3.5, 4.25, 38.75], [-3.7, 6.13, 36.67], [-6.55, 6.41, 36.67], [-0.65, 12.61, 34.58], [-3.5, 4.25, 34.58], [-3.7, 6.13, 32.5], [-6.55, 6.41, 32.5], [-0.7, 12.68, 30.43], [-3.47, 4.27, 30.45], [-3.56, 6.42, 28.05], [-6.52, 6.43, 28.24], [-0.69, 12.91, 26.44], [-3.44, 4.21, 26.21]], "relaxed_positions_A": [[1.74, 5.12, 6.64], [5.42, 8.01, 6.61], [-7.07, 9.47, 6.6], [-8.3, 13.78, 6.68], [-7.84, 11.57, 6.84], [-1.75, 7.26, 6.86], [-5.73, 11.91, 6.99], [2.05, 3.07, 6.93], [-0.43, 5.52, 6.81], [-4.92, 9.83, 7.02], [-0.76, 8.55, 8.22], [4.39, 6.61, 8.22], [2.04, 6.4, 8.35], [-0.49, 2.27, 8.51], [-1.5, 4.28, 8.47], [-7.67, 8.62, 8.54], [-5.62, 14.97, 8.63], [-8.2, 10.82, 8.87], [-10.54, 10.66, 8.82], [-5.43, 8.74, 8.88], [-1.33, 7.4, 10.24], [-5.63, 11.89, 10.29], [-8.16, 14.25, 10.27], [-0.47, 5.26, 10.37], [1.73, 5.68, 10.47], [-4.4, 10.01, 10.45], [2.05, 3.47, 10.54], [0.84, 7.84, 10.61], [-11.37, 9.43, 10.62], [-7.83, 12.04, 10.69], [3.92, 8.64, 12.0], [-4.78, 13.1, 12.07], [-2.33, 6.71, 12.08], [-8.44, 10.48, 12.24], [-7.64, 15.12, 12.32], [1.53, 2.16, 12.32], [-0.73, 2.48, 12.4], [2.33, 6.25, 12.56], [1.73, 8.5, 12.56], [-6.97, 12.97, 12.64], [-4.38, 9.58, 13.95], [2.19, 3.52, 14.03], [-0.86, 5.12, 14.03], [-11.23, 9.5, 14.11], [-1.73, 7.28, 14.19], [-7.84, 11.6, 14.19], [0.47, 7.7, 14.27], [5.12, 7.38, 14.34], [-6.58, 9.72, 14.35], [1.33, 5.54, 14.43], [-6.84, 12.87, 15.74], [1.33, 2.3, 15.82], [-4.05, 10.76, 15.82], [2.58, 6.62, 15.98], [-7.64, 8.64, 16.06], [-1.53, 4.32, 16.06], [-8.69, 10.66, 16.14], [-2.06, 6.52, 16.3], [-7.44, 14.98, 16.3], [0.73, 4.41, 16.38], [-7.44, 11.74, 17.69], [0.47, 7.56, 17.77], [-11.23, 9.91, 17.78], [-6.58, 9.58, 17.85], [-4.38, 10.0, 17.93], [1.73, 5.68, 17.93], [5.12, 7.79, 18.01], [-5.25, 12.16, 18.09], [-8.31, 13.77, 18.1], [-1.73, 7.7, 18.18], [0.84, 4.31, 19.49], [-7.86, 8.78, 19.55], [-8.46, 11.05, 19.56], [-5.39, 14.81, 19.73], [-10.69, 10.78, 19.82], [-7.63, 15.12, 19.78], [2.33, 6.81, 19.85], [-3.78, 10.57, 20.02], [-1.32, 4.17, 20.03], [-10.05, 8.64, 20.08], [1.74, 5.29, 21.43], [5.18, 7.82, 21.53], [-7.03, 9.48, 21.49], [-8.19, 13.79, 21.54], [-7.83, 11.59, 21.64], [-1.73, 7.28, 21.63], [-5.64, 12.03, 21.75], [2.11, 3.05, 21.88], [-0.49, 5.38, 21.87], [-4.76, 9.88, 21.98], [-0.87, 8.54, 23.46], [4.34, 6.56, 23.21], [2.09, 6.71, 22.99], [-0.38, 2.37, 23.44], [-4.57, 13.0, 23.43], [-7.64, 8.54, 23.43], [-5.79, 14.78, 23.45], [-8.06, 10.85, 23.91], [-10.46, 10.64, 23.77], [-5.49, 8.71, 23.64], [-1.32, 13.77, 6.64], [-3.74, 8.01, 6.61], [2.1, 9.47, 6.6], [-5.24, 5.14, 6.68], [1.32, 11.57, 6.84], [-4.81, 15.91, 6.86], [-2.68, 3.27, 6.99], [-1.01, 11.71, 6.93], [-3.49, 14.17, 6.81], [4.25, 9.83, 7.02], [-9.92, 8.55, 8.22], [-4.77, 6.61, 8.22], [-7.13, 6.4, 8.35], [-3.55, 10.91, 8.51], [-4.55, 12.93, 8.47], [1.5, 8.62, 8.54], [-2.56, 6.33, 8.63], [0.96, 10.82, 8.87], [-1.37, 10.66, 8.82], [3.74, 8.74, 8.88], [-4.38, 16.05, 10.24], [-2.57, 3.25, 10.29], [-5.1, 5.61, 10.27], [-3.53, 13.9, 10.37], [-7.44, 5.68, 10.47], [-1.35, 1.37, 10.45], [-1.0, 12.11, 10.54], [-8.33, 7.84, 10.61], [-2.21, 9.43, 10.62], [-4.77, 3.39, 10.69], [-5.25, 8.64, 12.0], [-1.73, 4.46, 12.07], [-5.38, 15.36, 12.08], [0.73, 10.48, 12.24], [-4.58, 6.48, 12.32], [-1.53, 10.8, 12.32], [-3.78, 11.13, 12.4], [-6.84, 6.25, 12.56], [-7.44, 8.5, 12.56], [-3.92, 4.33, 12.64], [-1.33, 0.94, 13.95], [-0.86, 12.16, 14.03], [-3.92, 13.77, 14.03], [-2.06, 9.5, 14.11], [-4.78, 15.92, 14.19], [1.33, 11.6, 14.19], [-8.69, 7.7, 14.27], [-4.05, 7.38, 14.34], [2.58, 9.72, 14.35], [-7.84, 5.54, 14.43], [-3.78, 4.23, 15.74], [-1.73, 10.94, 15.82], [-0.99, 2.12, 15.82], [-6.58, 6.62, 15.98], [1.53, 8.64, 16.06], [-4.58, 12.96, 16.06], [0.47, 10.66, 16.14], [-5.12, 15.17, 16.3], [-4.38, 6.34, 16.3], [-2.33, 13.05, 16.38], [-4.38, 3.1, 17.69], [-8.69, 7.56, 17.77], [-2.06, 9.91, 17.78], [2.58, 9.58, 17.85], [-1.33, 1.36, 17.93], [-7.44, 5.68, 17.93], [-4.05, 7.79, 18.01], [-2.19, 3.52, 18.09], [-5.25, 5.13, 18.1], [-4.78, 16.35, 18.18], [-2.19, 12.96, 19.48], [1.36, 8.79, 19.57], [0.74, 11.04, 19.58], [-2.31, 6.17, 19.73], [-1.53, 10.82, 19.8], [-4.6, 6.49, 19.81], [-6.83, 6.81, 19.88], [-0.73, 1.93, 20.05], [-4.38, 12.83, 20.03], [-0.83, 8.65, 20.18], [-7.42, 5.28, 21.46], [-3.89, 7.81, 21.54], [2.26, 9.49, 21.54], [-5.08, 5.2, 21.6], [1.33, 11.64, 21.71], [-4.81, 15.93, 21.75], [-2.54, 3.41, 21.84], [-0.99, 11.7, 21.83], [-3.52, 14.06, 21.84], [-1.66, 1.24, 21.95], [-9.88, 8.79, 22.96], [-4.82, 6.73, 23.33], [-7.04, 6.47, 23.24], [-3.41, 11.08, 23.25], [-1.45, 4.28, 23.48], [1.55, 8.72, 23.51], [-2.51, 6.35, 23.62], [0.84, 10.81, 23.66], [-1.34, 10.75, 23.76], [3.88, 8.74, 23.88], [-0.77, 8.56, 46.87], [2.63, 8.57, 47.11], [2.43, 10.64, 45.24], [-0.46, 10.76, 45.07], [-0.79, 8.37, 42.76], [2.6, 8.54, 42.84], [2.38, 10.43, 40.78], [-0.47, 10.7, 40.78], [-0.68, 8.27, 38.69], [2.59, 8.54, 38.7], [2.38, 10.43, 36.61], [-0.47, 10.7, 36.61], [-0.68, 8.27, 34.53], [2.59, 8.54, 34.53], [2.38, 10.43, 32.44], [-0.47, 10.7, 32.44], [-0.75, 8.34, 30.51], [2.59, 8.51, 30.37], [2.32, 10.66, 28.36], [-0.53, 10.89, 28.25], [-1.36, 7.25, 24.82], [2.15, 8.59, 26.57], [-6.88, 12.88, 46.87], [-3.48, 12.89, 47.11], [-3.68, 14.96, 45.24], [-6.57, 15.08, 45.07], [-6.9, 12.69, 42.76], [-3.51, 12.86, 42.84], [-3.73, 14.75, 40.78], [-6.58, 15.02, 40.78], [-6.79, 12.59, 38.69], [-3.52, 12.86, 38.7], [-3.73, 14.75, 36.61], [-6.58, 15.02, 36.61], [-6.79, 12.59, 34.53], [-3.52, 12.86, 34.53], [-3.73, 14.75, 32.44], [-6.58, 15.02, 32.44], [-6.88, 12.92, 30.3], [-3.54, 12.84, 30.39], [-3.88, 14.89, 28.3], [-6.67, 15.05, 28.23], [-7.19, 11.92, 25.15], [-3.41, 12.91, 26.37], [-0.77, 4.24, 46.87], [2.63, 4.24, 47.11], [2.43, 6.32, 45.24], [-0.46, 6.43, 45.07], [-0.79, 4.05, 42.76], [2.6, 4.21, 42.84], [2.38, 6.11, 40.78], [-0.47, 6.38, 40.78], [-0.68, 3.95, 38.69], [2.59, 4.22, 38.7], [2.38, 6.11, 36.61], [-0.47, 6.38, 36.61], [-0.68, 3.95, 34.53], [2.59, 4.22, 34.53], [2.38, 6.11, 32.44], [-0.47, 6.38, 32.44], [-0.74, 4.1, 30.36], [2.61, 4.22, 30.38], [2.43, 6.16, 28.2], [-0.44, 6.33, 28.33], [-0.7, 4.25, 26.6], [2.73, 4.52, 25.77], [-6.88, 8.56, 46.87], [-3.48, 8.57, 47.11], [-3.68, 10.64, 45.24], [-6.57, 10.76, 45.07], [-6.9, 8.37, 42.76], [-3.51, 8.54, 42.84], [-3.73, 10.43, 40.78], [-6.58, 10.7, 40.78], [-6.79, 8.27, 38.69], [-3.52, 8.54, 38.7], [-3.73, 10.43, 36.61], [-6.58, 10.7, 36.61], [-6.79, 8.27, 34.53], [-3.52, 8.54, 34.53], [-3.73, 10.43, 32.44], [-6.58, 10.7, 32.44], [-6.82, 8.42, 30.55], [-3.49, 8.51, 30.36], [-3.68, 10.5, 28.1], [-6.61, 10.71, 27.85], [-6.98, 8.4, 26.48], [-3.46, 8.53, 26.12], [5.34, 8.56, 46.87], [-9.6, 8.57, 47.11], [-9.79, 10.64, 45.24], [-0.46, 2.11, 45.07], [5.32, 8.37, 42.76], [-9.63, 8.54, 42.84], [-9.84, 10.43, 40.78], [-0.47, 2.06, 40.78], [5.44, 8.27, 38.69], [-9.63, 8.54, 38.7], [-9.84, 10.43, 36.61], [-0.47, 2.06, 36.61], [5.44, 8.27, 34.53], [-9.63, 8.54, 34.53], [-9.84, 10.43, 32.44], [-0.47, 2.06, 32.44], [5.37, 8.28, 30.31], [-9.61, 8.57, 30.36], [-9.81, 10.48, 28.26], [-0.49, 2.15, 28.32], [4.57, 9.06, 25.55], [-9.76, 8.52, 26.35], [-0.77, 12.88, 46.87], [-3.48, 4.24, 47.11], [-3.68, 6.32, 45.24], [-6.57, 6.43, 45.07], [-0.79, 12.69, 42.76], [-3.51, 4.21, 42.84], [-3.73, 6.11, 40.78], [-6.58, 6.38, 40.78], [-0.68, 12.59, 38.69], [-3.52, 4.22, 38.7], [-3.73, 6.11, 36.61], [-6.58, 6.38, 36.61], [-0.68, 12.59, 34.53], [-3.52, 4.22, 34.53], [-3.73, 6.11, 32.44], [-6.58, 6.38, 32.44], [-0.75, 12.66, 30.42], [-3.52, 4.26, 30.41], [-3.54, 6.37, 28.05], [-6.51, 6.42, 28.3], [-0.69, 12.94, 26.46], [-3.43, 4.18, 26.19]], "largest_force_eV_per_A": 0.061}, "notes_on_the_results": {"warnings": ["The joined cell has rearranged, moving an atom of Ge in GeTe by 1.8 Å, and another search could end elsewhere.", "The crystals have begun to react or mix, and the values include that. These atoms have lost at least half of their shortest bonds to their own crystal, and are bonded to the other: 1 Ge of GeTe (from Te to O).", "The comparison with measurements had no search of the whole zone, and took every spin–orbit shift from r²SCAN, so it doesn't test how the edges of GeTe are found here."]}, "run_times": ["structure search with the learned potential PET-MAD and D3 (332 atoms): 1,314 s on 16 vCPUs (AMD EPYC).", "r²SCAN+rVV10 potentials and edges of a bulk crystal in our DFT code, 2 runs (2 to 40 atoms): 9 to 11 s each on 16 vCPUs (AMD EPYC).", "HSE06 band edges of a bulk crystal in our DFT code (40 atoms): 12 s on 60 vCPUs (AMD EPYC).", "HSE06 band edges of a bulk crystal in our DFT code (2 atoms): 11 s on 16 vCPUs (AMD EPYC).", "r²SCAN+rVV10 relaxation of a slab in our DFT code, 4 runs (332 atoms): 1,748 to 4,266 s each on 60 vCPUs (Intel Xeon).", "r²SCAN+rVV10 single point of a slab in our DFT code, 2 runs (332 atoms): 810 to 988 s each on 60 vCPUs (Intel Xeon).", "r²SCAN+rVV10 relaxation of a slab in our DFT code, 3 runs (132 to 200 atoms): 189 to 247 s each on 16 vCPUs (AMD EPYC).", "r²SCAN+rVV10 single point of a slab in our DFT code, 3 runs (132 to 200 atoms): 91 to 159 s each on 16 vCPUs (AMD EPYC, Intel Xeon).", "HSE06 band edges of Y₂O₃, at listed points and over the zone, in our DFT code (40 atoms): 21 s on 16 vCPUs (AMD EPYC).", "HSE06 band edges of GeTe, at listed points and over the zone, in our DFT code (2 atoms): 11 s on 16 vCPUs (AMD EPYC).", "HSE06 band edges of GeTe over the zone, without and with spin–orbit coupling, each started from r²SCAN, in our DFT code (2 atoms): 110 s on 16 vCPUs (Intel Xeon)."]}